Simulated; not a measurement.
{"material": "F-43m CdTe(110) on P-3m1 Pr₂O₂S(01-11)", "family": "junctions of semiconductors and insulators", "design": {"substrate": "Pr2O2S", "film": "CdTe", "fit": 1}, "method": "One abrupt interface between two stoichiometric slabs in vacuum, at 0 K, with the film strained to the substrate. Indices are on the axes of each space group's standard setting. Each crystal was relaxed beforehand in r²SCAN+rVV10 in VASP. The learned potential PET-MAD ranked its faces and endings, and with D3 chose the arrangement, and but for magnetic metals and some other magnets set the film's thinning and inner displacements and each slab's far face, which DFT holds as they are. r²SCAN+rVV10 in our DFT code (PAW, 480 eV, dipole correction) relaxed up to 6 Å on each side of the interface, and the same atoms of each slab alone, for up to three pairs of endings. The values are those of the pair with the highest work of separation less the cost of its two cuts, which is the potential's less what the bare slabs gain in DFT. Band edges are those of the unstrained bulk crystals in HSE06, plus any spin–orbit shift from r²SCAN in VASP, lined up by the atoms' potentials in each slab's middle, and followed to the interface along any field there.", "check_against_measurements": {"summary": "The valence offsets were compared with published measurements on 103 pairs, whatever face was measured, and the conduction offsets on 40, many of them derived from measured gaps. They were 0.91 and 0.93 eV off (root mean square). Half of the valence offsets were within 0.38 eV, but 19 missed by over 1 eV, and the worst by 3.9 eV. Sorted afterwards, those with a face that is said to be made neutral by a partly filled plane, or with a warning of a field, did no better than predicting no change, and those with a gap of over 6 eV were about 1.2 eV off. The work and the dipole are unchecked. About a fifth of the library was added after this comparison: most of its magnets, ordered alloys and semimetals, every crystal of over 24 atoms, and those with Pr, Nd or a noble gas.", "properties": {"valence offset": {"bar": "missed, with a mean error in a change of 0.92 eV, against a bar of 0.35 and 1.76 for predicting no change", "least_change_taken_as_resolved": "0.95 eV"}, "conduction offset": {"bar": "missed, with a mean error in a change of 0.70 eV, against a bar of 0.35 and 1.42 for predicting no change", "least_change_taken_as_resolved": "0.95 eV"}}}, "known_limit": "Our DFT code often warns that a k-mesh, which is shifted off Γ, lacks the crystal's symmetry. For 107 bulk crystals with that warning, the HSE06 gaps were within 0.1 eV of VASP's. Its effect on the slabs is untested.", "warnings": ["The 4f electrons of Pr are held in the core, as for a trivalent atom, by pslibrary's PAW files with an added f projector that was set by agreement with VASP.", "In real Pr₂O₂S, 4f levels can lie inside this gap, which may then be narrower by over 1 eV, with a higher valence edge, and neither code has them.", "Nothing tests how far the two crystals would react in time, or whether this interface could be grown. Other faces, endings or oxygen contents can give very different values."], "substrate": {"formula": "Pr2O2S", "space_group": "P-3m1", "lattice_lengths_A": [3.997, 3.997, 6.865], "face": "(01-11)", "cells_in_the_ending": 1, "outer_planes_before_relaxing": "O, PrS at 0.8 Å, Pr at 1.1 Å, O at 1.8 Å", "on_the_relaxed_bare_face": "each element's outermost atom lies at a depth of 0.0 Å for O, 0.6 Å for Pr and 0.6 Å for S", "hse06_gap_eV": 3.88, "r2scan_rvv10_gap_without_spin_orbit_coupling_eV": 3.16, "spin_orbit_coupling_included": true, "bare_ionisation_energy_eV": 5.8, "bare_electron_affinity_eV": 1.92}, "film": {"formula": "CdTe", "space_group": "F-43m", "lattice_lengths_A": [6.527, 6.527, 6.527], "face": "(110)", "cells_in_the_ending": 1, "outer_planes_before_relaxing": "CdTe, CdTe at 2.3 Å", "on_the_relaxed_bare_face": "each element's outermost atom lies at a depth of 0.0 Å for Te and 0.8 Å for Cd", "note": "The lattice lengths are the unstrained crystal's, and the bare levels the strained film's.", "hse06_gap_eV": 1.29, "r2scan_rvv10_gap_without_spin_orbit_coupling_eV": 1.17, "spin_orbit_coupling_included": true, "bare_ionisation_energy_eV": 5.46, "bare_electron_affinity_eV": 4.16}, "fit": "5 cells of CdTe(110) on 5 of Pr₂O₂S(01-11), with [1-1-2] along [1-213], in 153.6 Å² and 250 atoms; the film is strained by +2.8% and −0.8% in the plane and −0.8% along its normal", "values": {"valence_offset_eV": 1.22, "conduction_offset_eV": -1.36, "work_of_separation_J_per_m2": 0.36, "shortest_distance_across_A": 2.27, "interface_dipole_eV": 0.88, "alignment": "straddling (type I), with the lower conduction edge in CdTe and the higher valence edge in CdTe"}, "standard_errors": {}, "definitions": {"valence_offset_eV": "The film's valence edge less the substrate's.", "conduction_offset_eV": "The film's conduction edge less the substrate's.", "work_of_separation_J_per_m2": "The energy to part the interface into two relaxed slabs, with the film still strained.", "shortest_distance_across_A": "The shortest distance between an atom of the substrate and one of the film.", "interface_dipole_eV": "How far joining raises the film's levels against the substrate's, from where a common vacuum level puts them."}, "search": ["the learned potential PET-MAD, with D3's dispersion, relaxed 32 placings, and has a work of separation of 0.39 J/m² for this one", "Pr₂O₂S ends, before relaxing and in one cell of its face, in O, PrS at 0.8 Å, Pr at 1.1 Å, O at 1.8 Å", "CdTe ends, before relaxing and in one cell of its face, in CdTe, CdTe at 2.3 Å", "the potential has no spin, and was given La in place of Pr"], "other_endings": [], "bonding": "shortest distance across 2.27 Å (Cd–O, the film's atom first); contacts within 1.17 times their covalent radii and 0.7 Å of both atoms' shortest: Cd–O 1.3 per nm² at 2.27–2.38 Å, Cd–S 1.3 per nm² at 2.67–2.72 Å, Te–Pr 3.9 per nm² at 3.26–3.70 Å", "structure": {"cell_A": [[-1.998, 7.688, 0.0], [-17.986, -7.688, 0.0], [0.0, 0.0, 53.76]], "symbols": "O Pr S Pr O O Pr S Pr O O Pr S Pr O O Pr S Pr O O Pr S Pr O O Pr S Pr O O Pr S Pr O O Pr S Pr O O Pr S Pr O O Pr S Pr O O Pr S Pr O O Pr S Pr O O Pr S Pr O O Pr S Pr O O Pr S Pr O O Pr S Pr O O Pr S Pr O O Pr S Pr O O Pr S Pr O O Pr S Pr O O Pr S Pr O O Pr S Pr O O Pr S Pr O O Pr S Pr O O Pr S Pr O O Pr S Pr O O Pr S Pr O O Pr S Pr O O Pr S Pr O O Pr S Pr O Cd Te Cd Te Cd Te Cd Te Cd Te Cd Te Cd Te Cd Te Cd Te Cd Te Cd Te Cd Te Cd Te Cd Te Cd Te Cd Te Cd Te Cd Te Cd Te Cd Te Cd Te Cd Te Cd Te Cd Te Cd Te Cd Te Cd Te Cd Te Cd Te Cd Te Cd Te Cd Te Cd Te Cd Te Cd Te Cd Te Cd Te Cd Te Cd Te Cd Te Cd Te Cd Te Cd Te Cd Te Cd Te Cd Te Cd Te Cd Te Cd Te Cd Te", "substrate_atoms": 150, "positions_from_the_learned_potential_A": [[-10.0, -4.21, 6.79], [-13.99, 2.39, 7.36], [-11.99, 0.07, 7.4], [-9.99, -2.14, 7.77], [-11.99, -3.18, 8.54], [-13.99, 1.89, 9.71], [-11.99, 0.79, 10.46], [-9.99, -1.44, 10.65], [-11.99, -3.68, 10.85], [-11.99, 2.92, 11.59], [-11.99, 0.3, 12.86], [-9.99, -0.78, 13.61], [-11.99, -3.01, 13.77], [-11.99, 2.44, 13.94], [-13.99, 1.36, 14.68], [-9.99, -1.26, 15.95], [-11.99, -2.33, 16.7], [-11.99, 3.12, 16.86], [-13.99, 0.88, 17.03], [-11.99, -0.19, 17.78], [-11.98, -2.76, 19.07], [-10.0, -3.86, 19.82], [-13.99, 1.6, 19.96], [-12.01, -0.64, 20.16], [-10.0, -1.67, 20.92], [-12.05, 3.3, 22.1], [-14.07, 2.32, 22.84], [-16.06, 0.12, 22.95], [-10.08, -2.21, 23.27], [-12.1, -3.28, 23.71], [-8.0, 3.48, 6.79], [-10.0, 2.39, 7.36], [-8.0, 0.07, 7.4], [-6.0, -2.14, 7.77], [-7.99, -3.18, 8.54], [-9.99, 1.89, 9.71], [-8.0, 0.79, 10.46], [-6.0, -1.44, 10.65], [-9.99, 4.01, 10.85], [-7.99, 2.92, 11.59], [-7.99, 0.3, 12.86], [-6.0, -0.78, 13.61], [-7.99, -3.01, 13.77], [-7.99, 2.44, 13.94], [-9.99, 1.36, 14.68], [-6.0, -1.26, 15.95], [-7.99, -2.33, 16.7], [-7.99, 3.12, 16.86], [-9.99, 0.88, 17.03], [-7.99, -0.19, 17.78], [-7.98, -2.78, 19.08], [-7.96, 3.8, 19.84], [-9.97, 1.59, 20.06], [-7.98, -0.67, 20.16], [-5.99, -1.74, 20.93], [-7.84, 3.29, 22.2], [-9.96, 2.39, 22.94], [-12.02, 0.22, 23.47], [-5.92, -2.19, 23.28], [-8.03, -3.13, 23.42], [-4.0, 3.48, 6.79], [-6.0, 2.39, 7.36], [-4.0, 0.07, 7.4], [-4.0, 5.55, 7.77], [-6.0, 4.51, 8.54], [-6.0, 1.89, 9.71], [-4.0, 0.79, 10.46], [-4.0, 6.25, 10.65], [-6.0, 4.01, 10.85], [-4.0, 2.92, 11.59], [-4.0, 0.3, 12.86], [-2.0, -0.78, 13.61], [-6.0, 4.68, 13.77], [-4.0, 2.44, 13.94], [-6.0, 1.36, 14.68], [-4.0, 6.43, 15.95], [-6.0, 5.35, 16.7], [-4.0, 3.12, 16.86], [-6.0, 0.88, 17.03], [-4.0, -0.19, 17.78], [-5.99, 4.88, 19.08], [-3.99, 3.78, 19.84], [-5.99, 1.56, 20.07], [-3.97, -0.66, 20.18], [-3.99, 5.89, 20.93], [-3.89, 3.33, 22.23], [-5.89, 2.31, 23.09], [-7.91, 0.15, 23.74], [-3.88, 5.48, 23.28], [-5.87, 4.5, 23.95], [-17.99, -4.21, 6.79], [-2.0, 2.39, 7.36], [-17.99, -7.62, 7.4], [-17.99, -2.14, 7.77], [-2.0, 4.51, 8.54], [-2.0, 1.89, 9.71], [-17.99, -6.9, 10.46], [-17.99, -1.44, 10.65], [-2.0, 4.01, 10.85], [-17.99, -4.77, 11.59], [-17.99, -7.39, 12.86], [-17.99, -0.78, 13.61], [-2.0, 4.68, 13.77], [-17.99, -5.25, 13.94], [-2.0, 1.36, 14.68], [-17.99, -1.26, 15.95], [-2.0, 5.35, 16.7], [-17.99, -4.57, 16.86], [-2.0, 0.88, 17.03], [-2.0, 7.49, 17.78], [-2.02, 4.87, 19.05], [-18.01, -3.89, 19.8], [-2.0, 1.56, 20.01], [-2.0, 7.02, 20.14], [-17.98, -1.77, 20.9], [-18.05, -4.36, 22.14], [-1.96, 2.23, 23.02], [-3.93, 0.02, 23.1], [-17.94, -2.18, 23.27], [-1.84, 4.39, 24.14], [-13.99, -4.21, 6.79], [-15.99, -5.29, 7.36], [-15.99, 0.07, 7.4], [-13.99, -2.14, 7.77], [-15.99, -3.18, 8.54], [-15.99, -5.8, 9.71], [-15.99, 0.79, 10.46], [-13.99, -1.44, 10.65], [-15.99, -3.68, 10.85], [-13.99, -4.77, 11.59], [-15.99, 0.3, 12.86], [-13.99, -0.78, 13.61], [-15.99, -3.01, 13.77], [-13.99, -5.25, 13.94], [-15.99, -6.32, 14.68], [-13.99, -1.26, 15.95], [-15.99, -2.33, 16.7], [-13.99, -4.57, 16.86], [-15.99, -6.81, 17.03], [-15.99, -0.19, 17.78], [-15.99, -2.79, 19.06], [-14.01, -3.86, 19.8], [-16.01, -6.1, 19.96], [-16.01, -0.64, 20.15], [-13.97, -1.71, 20.93], [-14.09, -4.35, 22.08], [-16.05, -5.4, 22.89], [-2.0, 7.68, 22.96], [-14.08, -2.19, 23.3], [-16.01, -3.29, 23.83], [-9.13, 2.35, 46.18], [-11.75, 1.9, 46.97], [-7.91, -1.01, 44.58], [-8.27, 4.37, 44.47], [-8.94, 2.79, 42.22], [-11.69, 2.03, 42.22], [-12.34, 0.49, 39.93], [-8.29, 4.33, 39.93], [-8.94, 2.79, 37.64], [-11.69, 2.03, 37.64], [-7.94, -1.05, 35.35], [-8.29, 4.33, 35.35], [-8.94, 2.79, 33.06], [-11.69, 2.03, 33.06], [-7.94, -1.05, 30.77], [-8.29, 4.33, 30.77], [-9.02, 2.71, 28.6], [-11.71, 1.85, 28.37], [-7.88, -0.88, 26.19], [-8.53, 4.21, 26.27], [-4.73, 0.82, 46.18], [-7.35, 0.36, 46.97], [-5.51, 5.14, 44.58], [-3.87, 2.83, 44.47], [-4.55, 1.25, 42.22], [-7.29, 0.49, 42.22], [-7.94, -1.05, 39.93], [-3.9, 2.8, 39.93], [-4.55, 1.25, 37.64], [-7.29, 0.49, 37.64], [-5.55, 5.1, 35.35], [-3.9, 2.8, 35.35], [-4.55, 1.25, 33.06], [-7.29, 0.49, 33.06], [-5.55, 5.1, 30.77], [-3.9, 2.8, 30.77], [-4.47, 1.13, 28.56], [-7.24, 0.53, 28.52], [-5.79, 4.56, 26.4], [-3.96, 2.46, 26.13], [-15.92, -2.26, 46.18], [-18.54, -2.71, 46.97], [-14.71, -5.62, 44.58], [-15.06, -0.24, 44.47], [-15.74, -1.82, 42.22], [-18.49, -2.59, 42.22], [-1.15, 3.56, 39.93], [-15.09, -0.28, 39.93], [-15.74, -1.82, 37.64], [-18.49, -2.59, 37.64], [-14.74, -5.66, 35.35], [-15.09, -0.28, 35.35], [-15.74, -1.82, 33.06], [-18.49, -2.59, 33.06], [-14.74, -5.66, 30.77], [-15.09, -0.28, 30.77], [-15.77, -1.87, 28.56], [-18.57, -2.46, 28.48], [-14.85, -6.07, 26.83], [-15.1, -0.46, 26.26], [-2.33, 6.97, 46.18], [-2.96, -1.18, 46.97], [-1.12, 3.6, 44.58], [-17.46, -6.39, 44.47], [-2.15, 7.4, 42.22], [-2.9, -1.05, 42.22], [-5.55, 5.1, 39.93], [-17.49, -6.43, 39.93], [-2.15, 7.4, 37.64], [-2.9, -1.05, 37.64], [-1.15, 3.56, 35.35], [-17.49, -6.43, 35.35], [-2.15, 7.4, 33.06], [-2.9, -1.05, 33.06], [-1.15, 3.56, 30.77], [-17.49, -6.43, 30.77], [-2.22, 7.56, 28.38], [-2.88, -1.2, 28.34], [-1.44, 3.73, 26.3], [-17.54, -6.17, 26.14], [-11.53, -3.8, 46.18], [-14.15, -4.25, 46.97], [-12.31, 0.53, 44.58], [-10.67, -1.78, 44.47], [-11.34, -3.36, 42.22], [-14.09, -4.12, 42.22], [-14.74, -5.66, 39.93], [-10.69, -1.82, 39.93], [-11.34, -3.36, 37.64], [-14.09, -4.12, 37.64], [-12.34, 0.49, 35.35], [-10.69, -1.82, 35.35], [-11.34, -3.36, 33.06], [-14.09, -4.12, 33.06], [-12.34, 0.49, 30.77], [-10.69, -1.82, 30.77], [-11.23, -3.53, 28.63], [-14.02, -4.08, 28.55], [-12.32, 0.11, 26.16], [-10.47, -1.92, 26.49]], "relaxed_positions_A": [[-10.0, -4.21, 6.79], [-13.99, 2.39, 7.36], [-11.99, 0.07, 7.4], [-9.99, -2.14, 7.77], [-11.99, -3.18, 8.54], [-13.99, 1.89, 9.71], [-11.99, 0.79, 10.46], [-9.99, -1.44, 10.65], [-11.99, -3.68, 10.85], [-11.99, 2.92, 11.59], [-11.99, 0.3, 12.86], [-9.99, -0.78, 13.61], [-11.99, -3.01, 13.77], [-11.99, 2.44, 13.94], [-13.99, 1.36, 14.68], [-9.99, -1.26, 15.95], [-11.99, -2.33, 16.7], [-11.99, 3.12, 16.86], [-13.99, 0.88, 17.03], [-11.99, -0.19, 17.78], [-11.99, -2.78, 19.04], [-10.0, -3.86, 19.79], [-13.99, 1.59, 19.93], [-12.01, -0.65, 20.13], [-10.01, -1.67, 20.89], [-12.05, 3.26, 22.05], [-14.07, 2.27, 22.77], [-16.07, 0.08, 22.93], [-10.11, -2.27, 23.21], [-12.11, -3.34, 23.69], [-8.0, 3.48, 6.79], [-10.0, 2.39, 7.36], [-8.0, 0.07, 7.4], [-6.0, -2.14, 7.77], [-7.99, -3.18, 8.54], [-9.99, 1.89, 9.71], [-8.0, 0.79, 10.46], [-6.0, -1.44, 10.65], [-9.99, 4.01, 10.85], [-7.99, 2.92, 11.59], [-7.99, 0.3, 12.86], [-6.0, -0.78, 13.61], [-7.99, -3.01, 13.77], [-7.99, 2.44, 13.94], [-9.99, 1.36, 14.68], [-6.0, -1.26, 15.95], [-7.99, -2.33, 16.7], [-7.99, 3.12, 16.86], [-9.99, 0.88, 17.03], [-7.99, -0.19, 17.78], [-7.99, -2.8, 19.05], [-7.96, 3.79, 19.81], [-9.97, 1.58, 20.02], [-7.98, -0.69, 20.14], [-6.0, -1.75, 20.89], [-7.84, 3.26, 22.14], [-9.96, 2.35, 22.85], [-12.02, 0.19, 23.39], [-5.93, -2.25, 23.21], [-8.03, -3.17, 23.39], [-4.0, 3.48, 6.79], [-6.0, 2.39, 7.36], [-4.0, 0.07, 7.4], [-4.0, 5.55, 7.77], [-6.0, 4.51, 8.54], [-6.0, 1.89, 9.71], [-4.0, 0.79, 10.46], [-4.0, 6.25, 10.65], [-6.0, 4.01, 10.85], [-4.0, 2.92, 11.59], [-4.0, 0.3, 12.86], [-2.0, -0.78, 13.61], [-6.0, 4.68, 13.77], [-4.0, 2.44, 13.94], [-6.0, 1.36, 14.68], [-4.0, 6.43, 15.95], [-6.0, 5.35, 16.7], [-4.0, 3.12, 16.86], [-6.0, 0.88, 17.03], [-4.0, -0.19, 17.78], [-5.99, 4.86, 19.04], [-3.99, 3.77, 19.8], [-5.99, 1.54, 20.04], [-3.98, -0.68, 20.16], [-3.99, 5.88, 20.88], [-3.9, 3.3, 22.15], [-5.88, 2.28, 23.01], [-7.91, 0.12, 23.64], [-3.89, 5.44, 23.21], [-5.87, 4.46, 23.93], [-17.99, -4.21, 6.79], [-2.0, 2.39, 7.36], [-17.99, -7.62, 7.4], [-17.99, -2.14, 7.77], [-2.0, 4.51, 8.54], [-2.0, 1.89, 9.71], [-17.99, -6.9, 10.46], [-17.99, -1.44, 10.65], [-2.0, 4.01, 10.85], [-17.99, -4.77, 11.59], [-17.99, -7.39, 12.86], [-17.99, -0.78, 13.61], [-2.0, 4.68, 13.77], [-17.99, -5.25, 13.94], [-2.0, 1.36, 14.68], [-17.99, -1.26, 15.95], [-2.0, 5.35, 16.7], [-17.99, -4.57, 16.86], [-2.0, 0.88, 17.03], [-2.0, 7.49, 17.78], [-2.02, 4.85, 19.02], [-18.0, -3.91, 19.76], [-2.01, 1.54, 19.98], [-2.0, 7.0, 20.12], [-17.99, -1.78, 20.85], [-18.07, -4.4, 22.07], [-1.98, 2.19, 22.94], [-3.94, -0.03, 23.05], [-17.95, -2.25, 23.18], [-1.86, 4.36, 24.08], [-13.99, -4.21, 6.79], [-15.99, -5.29, 7.36], [-15.99, 0.07, 7.4], [-13.99, -2.14, 7.77], [-15.99, -3.18, 8.54], [-15.99, -5.8, 9.71], [-15.99, 0.79, 10.46], [-13.99, -1.44, 10.65], [-15.99, -3.68, 10.85], [-13.99, -4.77, 11.59], [-15.99, 0.3, 12.86], [-13.99, -0.78, 13.61], [-15.99, -3.01, 13.77], [-13.99, -5.25, 13.94], [-15.99, -6.32, 14.68], [-13.99, -1.26, 15.95], [-15.99, -2.33, 16.7], [-13.99, -4.57, 16.86], [-15.99, -6.81, 17.03], [-15.99, -0.19, 17.78], [-15.99, -2.81, 19.03], [-14.01, -3.87, 19.77], [-16.01, -6.12, 19.93], [-16.01, -0.66, 20.13], [-13.98, -1.71, 20.89], [-14.09, -4.39, 22.03], [-16.06, -5.45, 22.82], [-2.01, 7.64, 22.94], [-14.09, -2.26, 23.23], [-16.03, -3.35, 23.78], [-9.1, 2.33, 46.12], [-11.72, 1.87, 46.91], [-7.88, -1.03, 44.52], [-8.24, 4.35, 44.42], [-8.91, 2.77, 42.16], [-11.66, 2.0, 42.16], [-12.31, 0.46, 39.88], [-8.26, 4.31, 39.88], [-8.91, 2.77, 37.59], [-11.66, 2.0, 37.59], [-7.91, -1.08, 35.3], [-8.26, 4.31, 35.3], [-8.91, 2.77, 33.01], [-11.66, 2.0, 33.01], [-7.91, -1.08, 30.72], [-8.26, 4.31, 30.72], [-8.99, 2.69, 28.56], [-11.67, 1.83, 28.32], [-7.85, -0.9, 26.11], [-8.51, 4.18, 26.24], [-4.7, 0.79, 46.12], [-7.32, 0.34, 46.91], [-5.48, 5.12, 44.52], [-3.84, 2.81, 44.42], [-4.51, 1.23, 42.16], [-7.26, 0.46, 42.16], [-7.91, -1.08, 39.88], [-3.87, 2.77, 39.88], [-4.51, 1.23, 37.59], [-7.26, 0.46, 37.59], [-5.51, 5.07, 35.3], [-3.87, 2.77, 35.3], [-4.51, 1.23, 33.01], [-7.26, 0.46, 33.01], [-5.51, 5.07, 30.72], [-3.87, 2.77, 30.72], [-4.45, 1.1, 28.51], [-7.21, 0.5, 28.46], [-5.78, 4.52, 26.3], [-3.96, 2.4, 26.06], [-15.89, -2.28, 46.12], [-18.51, -2.74, 46.91], [-14.67, -5.65, 44.52], [-15.03, -0.27, 44.42], [-15.71, -1.85, 42.16], [-18.45, -2.61, 42.16], [-1.12, 3.54, 39.88], [-15.06, -0.3, 39.88], [-15.71, -1.85, 37.59], [-18.45, -2.61, 37.59], [-14.71, -5.69, 35.3], [-15.06, -0.3, 35.3], [-15.71, -1.85, 33.01], [-18.45, -2.61, 33.01], [-14.71, -5.69, 30.72], [-15.06, -0.3, 30.72], [-15.75, -1.89, 28.5], [-18.55, -2.49, 28.42], [-14.82, -6.08, 26.78], [-15.07, -0.47, 26.21], [-2.3, 6.94, 46.12], [-2.92, -1.2, 46.91], [-1.08, 3.58, 44.52], [-17.43, -6.42, 44.42], [-2.12, 7.38, 42.16], [-2.87, -1.07, 42.16], [-5.51, 5.07, 39.88], [-17.46, -6.45, 39.88], [-2.12, 7.38, 37.59], [-2.87, -1.07, 37.59], [-1.12, 3.54, 35.3], [-17.46, -6.45, 35.3], [-2.12, 7.38, 33.01], [-2.87, -1.07, 33.01], [-1.12, 3.54, 30.72], [-17.46, -6.45, 30.72], [-2.21, 7.54, 28.33], [-2.86, -1.23, 28.27], [-1.46, 3.71, 26.22], [-17.51, -6.16, 26.12], [-11.49, -3.82, 46.12], [-14.12, -4.28, 46.91], [-12.28, 0.5, 44.52], [-10.63, -1.8, 44.42], [-11.31, -3.38, 42.16], [-14.06, -4.15, 42.16], [-14.71, -5.69, 39.88], [-10.66, -1.84, 39.88], [-11.31, -3.38, 37.59], [-14.06, -4.15, 37.59], [-12.31, 0.46, 35.3], [-10.66, -1.84, 35.3], [-11.31, -3.38, 33.01], [-14.06, -4.15, 33.01], [-12.31, 0.46, 30.72], [-10.66, -1.84, 30.72], [-11.19, -3.54, 28.56], [-13.98, -4.1, 28.5], [-12.3, 0.08, 26.1], [-10.44, -1.93, 26.43]], "largest_force_eV_per_A": 0.076}, "run_times": ["structure search with the learned potential PET-MAD and D3 (250 atoms): 539 s on 16 vCPUs (AMD EPYC).", "r²SCAN+rVV10 potentials and edges of a bulk crystal in our DFT code, 2 runs (2 to 5 atoms): 4 to 5 s each on 16 vCPUs (AMD EPYC).", "HSE06 band edges of a bulk crystal in our DFT code (5 atoms): 16 s on 16 vCPUs (AMD EPYC).", "HSE06 band edges of a bulk crystal in our DFT code (2 atoms): 9 s on 16 vCPUs (AMD EPYC).", "r²SCAN+rVV10 relaxation of a slab in our DFT code, 3 runs (100 to 250 atoms): 156 to 3,078 s each on 16 vCPUs (Intel Xeon).", "r²SCAN+rVV10 single point of a slab in our DFT code (250 atoms): 771 s on 60 vCPUs (Intel Xeon).", "r²SCAN+rVV10 single point of a slab in our DFT code, 2 runs (100 to 150 atoms): 277 to 297 s each on 16 vCPUs (Intel Xeon)."]}